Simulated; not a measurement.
{"formula": "Sr3Si2B6O16", "space_group": "P-1", "property": "lattice thermal conductivity", "of": {"temperature_K": 300}, "method": {"name": "the phonons' Boltzmann equation with three-phonon, four-phonon and isotope scattering, and wave-like tunnelling between branches, on forces from r²SCAN", "program": "The DFT code, phono3py 4.13 and FourPhonon 1.3, with our own scripts for the force constants", "known_error": "In our test of r²SCAN near 300 K on 44 crystals that are bonded in three dimensions, it lay typically 13% above single crystals' measured values and 50% above polycrystals', and one in ten was off by a factor of 2."}, "notes": ["The crystal is taken as perfectly ordered, and any mixing of its elements on one kind of site, as in a solid solution, would usually lower the conductivity, and greatly if their masses differ widely.", "The conductivity is a mean over directions, for the perfect lattice as it is at 0 K, whether or not that survives to this temperature.", "The force constants were fitted to the forces in 142 randomly displaced supercells, with Born charges found by perturbation theory with r²SCAN.", "The strongest bonds set the cubic forces' share, which says little of a loosely held atom.", "The carriers' medians are weighted by the heat that each mode carries, and that of the free path needn't be the product of the other two. These medians follow whichever modes still carry the heat, so more scattering can raise them.", "The carriers' speed along a direction is only its part that way, and the figures that name no direction are of the mean.", "Branches are counted from the lowest at each wavevector.", "The phonons' mesh has 225 wavevectors, and a listed mode's share of the heat is that of all its equivalent wavevectors together. The modes nearest Γ also stand for the longer waves that the mesh misses, so their shares, and those of the lowest frequencies, depend on the mesh.", "Tunnelling between branches is in the conductivity, and is left out of the shares of the heat and of the medians.", "An element's sites are numbered in the order in which the structure lists them.", "Wavevectors q are in the reciprocal axes of the conventional cell.", "The remaining notes are on the crystal's structure and ground state.", "The gap in r²SCAN is typically 20 to 30% too narrow, by our tests."], "values": {"conductivity_W_per_m_K": 4.8, "conductivity_by_axis_W_per_m_K": {"a": 5.5, "b": 3.1, "c": 5.9}, "principal_conductivities_W_per_m_K": [2.9, 5.5, 5.9], "isotopically_pure_conductivity_W_per_m_K": 4.8, "conductivity_in_100_nm_grains_W_per_m_K": 3.5, "conductivity_by_axis_within_one_100_nm_grain_W_per_m_K": {"a": 4.0, "b": 2.3, "c": 4.3}, "frequency_below_which_heat_is_carried_in_100_nm_grains_cm-1": {"50%": 82, "90%": 356}, "percent_of_heat_by_the_lowest_three_branches_in_100_nm_grains": 57, "lattice_thermal_diffusivity_mm2_per_s": 2.1, "isochoric_heat_capacity_MJ_per_m3_K": 2.26, "heat_carriers": {"median_free_path_nm": 32, "median_speed_km_per_s": 3.4, "median_lifetime_ps": 8.7, "percent_of_heat_capacity_that_carries_half_the_heat": 0.74}, "heat_carriers_along_the_best_direction": {"median_speed_km_per_s": 2.8, "median_lifetime_ps": 9.0, "percent_of_heat_capacity_that_carries_half_the_heat": 0.42}, "heat_carriers_along_the_worst_direction": {"median_speed_km_per_s": 2.2, "median_lifetime_ps": 9.8, "percent_of_heat_capacity_that_carries_half_the_heat": 0.36}, "frequency_below_which_heat_is_carried_cm-1": {"50%": 71, "90%": 278}, "percent_of_heat_by_frequency_cm-1": {"0 to 50": 21, "50 to 100": 49, "100 to 150": 9, "150 to 200": 7, "200 to 250": 3, "250 to 300": 3, "300 to 350": 2, "350 to 400": 2, "400 to 450": 2, "over 450": 4}, "percent_of_heat_by_branch": {"1": 23, "2": 22, "3": 23, "4": 2, "5": 1, "6": 1, "7 to 81": 27}, "modes_that_carry_the_most_heat": [{"branch": 3, "at": "q = (1/9, 0, 0)", "equivalent_wavevectors": 2, "frequency_cm-1": 56, "speed_km_per_s": 6.7, "lifetime_ps": 26, "percent_of_heat": 5.4}, {"branch": 3, "at": "q = (0, 0, 1/5)", "equivalent_wavevectors": 2, "frequency_cm-1": 61, "speed_km_per_s": 6.6, "lifetime_ps": 15, "percent_of_heat": 3.3}, {"branch": 1, "at": "q = (0, 0, 1/5)", "equivalent_wavevectors": 2, "frequency_cm-1": 28, "speed_km_per_s": 3.5, "lifetime_ps": 47, "percent_of_heat": 3.0}, {"branch": 3, "at": "q = (1/9, 0, 1/5)", "equivalent_wavevectors": 2, "frequency_cm-1": 72, "speed_km_per_s": 6.5, "lifetime_ps": 12, "percent_of_heat": 2.6}, {"branch": 3, "at": "q = (0, 1/5, 0)", "equivalent_wavevectors": 2, "frequency_cm-1": 55, "speed_km_per_s": 5.5, "lifetime_ps": 14, "percent_of_heat": 2.4}, {"branch": 3, "at": "q = (0, 1/5, 1/5)", "equivalent_wavevectors": 2, "frequency_cm-1": 72, "speed_km_per_s": 5.9, "lifetime_ps": 12, "percent_of_heat": 2.2}, {"branch": 2, "at": "q = (1/9, 0, 1/5)", "equivalent_wavevectors": 2, "frequency_cm-1": 44, "speed_km_per_s": 3.9, "lifetime_ps": 28, "percent_of_heat": 2.1}, {"branch": 1, "at": "q = (0, 1/5, 1/5)", "equivalent_wavevectors": 2, "frequency_cm-1": 39, "speed_km_per_s": 3.4, "lifetime_ps": 24, "percent_of_heat": 1.5}], "heat_capacity_weighted_anharmonic_linewidth_percent_of_frequency": 1.3, "cubic_forces_at_classical_thermal_displacements_percent_of_harmonic": 12, "four_phonon_percent_of_heat_carrying_phonons_scattering": 6, "tunnelling_percent_of_conductivity": 8}, "structure": {"cell": {"a": 4.943, "b": 7.312, "c": 8.329, "alpha": 76.55, "beta": 77.62, "gamma": 89.26}, "sites": [["Sr", "1a", 0, 0, 0], ["Sr", "2i", 0.0981, 0.5931, 0.7495], ["Si", "2i", 0.2894, 0.1855, 0.5538], ["B", "2i", 0.2775, 0.7434, 0.3068], ["B", "2i", 0.4667, 0.0867, 0.246], ["B", "2i", 0.4659, 0.3121, 0.9624], ["O", "2i", 0.0243, 0.3008, 0.6222], ["O", "2i", 0.1903, 0.3229, 0.9865], ["O", "2i", 0.2757, 0.1775, 0.363], ["O", "2i", 0.2866, 0.9794, 0.6822], ["O", "2i", 0.3332, 0.9352, 0.2039], ["O", "2i", 0.3628, 0.6109, 0.1963], ["O", "2i", 0.403, 0.7723, 0.909], ["O", "2i", 0.4226, 0.7069, 0.4483]], "relaxed_in": "r²SCAN", "starting_structure": "a guess, made by putting other elements into another crystal's structure, and relaxing or resizing it with learned potentials"}, "ground_state": {"method": "r²SCAN", "program": "dft", "energy_above_hull_meV_per_atom": 0, "magnetic_order": "none"}, "notes_on_the_results": {"notes": ["The direction of the lowest principal value lies 2° from the normal to a and c.", "The conductivity would be 6% higher without four-phonon scattering, and unchanged in the relaxation-time approximation.", "Our own correction for the longest sound waves, which phono3py's mesh samples poorly, gives 16% of the conductivity.", "The grains' walls are taken to scatter every phonon. The conductivity in grains includes 0.39 W/(m K) of tunnelling, which was calculated again with the walls' scattering added to the modes' widths. The values by axis within one grain include tunnelling.", "Tunnelling isn't calculated again for the mean values without four-phonon scattering and with one isotope of each element, but is held at 0.39 W/(m K).", "By the fitted force constants, the lowest optical mode at Γ is 95 cm⁻¹, with 47% of its kinetic energy on O (13% on O5 and 11% on O1), 33% on Sr (33% on Sr2) and 14% on Si; and the lowest mode of the waves that double the cell, at q = (0, 1/2, 0), is 50 cm⁻¹, with 42% of its kinetic energy on Sr (28% on Sr1 and 14% on Sr2) and 39% on O. A mode can be low because its atoms are heavy, so these shares needn't show which atom is held most loosely.", "A separate calculation of its harmonic spectrum, by frozen waves, found no imaginary mode at its own wavevectors."]}, "run_times": {"this_property": ["Drawing of randomly displaced supercells: 7 s on 4 vCPUs (AMD EPYC).", "r²SCAN single point, 144 runs: from 6 s (108 atoms, 2 k-points) to 28 s (135 atoms, 2×2×2 k-mesh) on 16 vCPUs, summing to 30 min.", "r²SCAN single point, 2 runs (81 atoms, 3 k-points): 16 to 17 s each on 4 vCPUs (AMD EPYC).", "r²SCAN DFPT permittivity and Born charges with their ground state (27 atoms, 40 k-points, further k-points of its own for the field's response): 15 s on 16 vCPUs (AMD EPYC).", "phono3py and FourPhonon, phonon Boltzmann transport with three-phonon scattering and randomly sampled four-phonon processes, after a fit of force constants to given forces (27 atoms, 225 three-phonon q-points): 32 min on 16 vCPUs (AMD EPYC).", "Together these used 17 vCPU-hours."]}}